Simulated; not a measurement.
{"series": "Ni clusters on Ru(0001), with a quarter layer of O in hcp hollows (2×2)", "what_changes": "the number of atoms", "about": "These values are gathered from the members' own records, and the series may have further members that aren't given here. A pair of members is compared in the methods that have both. The methods disagree on it if two put it in opposite orders, each by more than any stated margin, and it's otherwise too close to tell if one is within that margin. Signs are counted likewise. A percentage is null where the mean size is within the margin. Agreement between methods doesn't show that they're right.", "quantities": [{"quantity": "binding of the last atom, against a lone adatom, in eV", "methods_and_checks": ["Slab DFT in our DFT code, on the lowest flat and heaped clusters that a search with learned potentials and DFT found. Each semilocal method relaxed those, and any hybrid's or VASP's values are single points. A positive binding is a gain. One that breaks or much stretches a bond of the slab counts as reacted, and is used only where no other was found, or where most clusters react. A cluster is heaped if an atom sits on top of others, or stands over 1.2 Å above one and clearly further from the slab, so an upright one counts. Any other is called flat, and can be tilted, puckered or even three-dimensional. Either may be a saddle. This method missed our own marks against measurements. In r²SCAN+rVV10, dimers' binding on metals had a median error of 47% (0.09 eV; always guessing the measured median gives 34%), too strong in 6 of 14, with the right sign in 10 of 11 changes over 0.1 eV. Lone atoms' binding, nearly all on metals, had a median error of 26% (0.53 eV; always guessing the measured median gives 15%), too strong in 21 of 26, with the right sign in 48 of 62 changes over 0.1 eV. Whether the flat cluster of six is the lower gave the observed wetting in 50 of 59 pairs, and wrongly said 'wets' in 9 and 'does not wet' in 0, while guessing that metals alone are wetted gets 50. No nitride, silica or passivated face was among these. The search can miss a form's lowest cluster, and the slab, its mesh or a sheet's cell can be too small. A search of twice the effort from another seed, on 25 random pairs whose surface mostly stays intact, ended over 0.1 eV lower for 8 of 129 structures and as much higher for 1 (by at most 1.2 eV, or 11% of that one's binding against free atoms). It found 6 forms that the first hadn't, and missed 3. With a denser mesh (and a metal one layer thicker) or a wider sheet, the binding per atom of 12 clusters of four against free atoms moved by at most 0.09 eV (2%). Heaped less flat moved by at most 0.11 eV (10% of its mean size), but for one case whose new search missed the lowest heap, by 2.0 eV."], "members": [{"member": "2 atoms", "note": "Its own record lists doubts.", "r²SCAN+rVV10": 0.56, "RPBE": 0.15}, {"member": "3 atoms", "note": "A reacted structure lies 0.4 eV lower in r²SCAN+rVV10. Its own record lists doubts.", "r²SCAN+rVV10": 1.16, "RPBE": 0.89}, {"member": "4 atoms", "note": "A reacted structure lies 0.5 eV lower in r²SCAN+rVV10. Its own record lists doubts.", "r²SCAN+rVV10": 0.79, "RPBE": 0.56}, {"member": "5 atoms", "note": "A reacted structure lies 0.4 eV lower in r²SCAN+rVV10. Its own record lists doubts.", "r²SCAN+rVV10": 0.7, "RPBE": 0.52}, {"member": "6 atoms", "note": "A reacted structure lies 0.8 eV lower in r²SCAN+rVV10. Its own record lists doubts.", "r²SCAN+rVV10": 0.67, "RPBE": 0.52}], "agreement": {"margin": 0.05, "RPBE against r²SCAN+rVV10": {"on_each_member's_sign": {"agree": 5, "disagree": 0}, "on_each_pair's_order": {"agree": 7, "disagree": 0, "too_close_to_tell": 3}, "mean_difference": -0.248, "mean_absolute_difference_as_percent_of_the_mean_size": 32.0, "mean_absolute_difference_in_changes_between_members_as_percent_of_their_mean_size": 46.2}}}, {"quantity": "energy per atom over the bulk metal, in eV", "methods_and_checks": ["Slab DFT in our DFT code, on the lowest flat and heaped clusters that a search with learned potentials and DFT found. Each semilocal method relaxed those, and any hybrid's or VASP's values are single points. A positive binding is a gain. One that breaks or much stretches a bond of the slab counts as reacted, and is used only where no other was found, or where most clusters react. A cluster is heaped if an atom sits on top of others, or stands over 1.2 Å above one and clearly further from the slab, so an upright one counts. Any other is called flat, and can be tilted, puckered or even three-dimensional. Either may be a saddle. This method missed our own marks against measurements. In r²SCAN+rVV10, dimers' binding on metals had a median error of 47% (0.09 eV; always guessing the measured median gives 34%), too strong in 6 of 14, with the right sign in 10 of 11 changes over 0.1 eV. Lone atoms' binding, nearly all on metals, had a median error of 26% (0.53 eV; always guessing the measured median gives 15%), too strong in 21 of 26, with the right sign in 48 of 62 changes over 0.1 eV. Whether the flat cluster of six is the lower gave the observed wetting in 50 of 59 pairs, and wrongly said 'wets' in 9 and 'does not wet' in 0, while guessing that metals alone are wetted gets 50. No nitride, silica or passivated face was among these. The search can miss a form's lowest cluster, and the slab, its mesh or a sheet's cell can be too small. A search of twice the effort from another seed, on 25 random pairs whose surface mostly stays intact, ended over 0.1 eV lower for 8 of 129 structures and as much higher for 1 (by at most 1.2 eV, or 11% of that one's binding against free atoms). It found 6 forms that the first hadn't, and missed 3. With a denser mesh (and a metal one layer thicker) or a wider sheet, the binding per atom of 12 clusters of four against free atoms moved by at most 0.09 eV (2%). Heaped less flat moved by at most 0.11 eV (10% of its mean size), but for one case whose new search missed the lowest heap, by 2.0 eV."], "members": [{"member": "2 atoms", "note": "Its own record lists doubts.", "r²SCAN+rVV10": 1.11, "RPBE": 1.03}, {"member": "3 atoms", "note": "A reacted structure lies 0.4 eV lower in r²SCAN+rVV10. Its own record lists doubts.", "r²SCAN+rVV10": 0.81, "RPBE": 0.76}, {"member": "4 atoms", "note": "A reacted structure lies 0.5 eV lower in r²SCAN+rVV10. Its own record lists doubts.", "r²SCAN+rVV10": 0.76, "RPBE": 0.71}, {"member": "5 atoms", "note": "A reacted structure lies 0.4 eV lower in r²SCAN+rVV10. Its own record lists doubts.", "r²SCAN+rVV10": 0.74, "RPBE": 0.68}, {"member": "6 atoms", "note": "A reacted structure lies 0.8 eV lower in r²SCAN+rVV10. Its own record lists doubts.", "r²SCAN+rVV10": 0.74, "RPBE": 0.67}], "agreement": {"margin": 0.04, "RPBE against r²SCAN+rVV10": {"on_each_member's_sign": {"agree": 5, "disagree": 0}, "on_each_pair's_order": {"agree": 7, "disagree": 0, "too_close_to_tell": 3}, "mean_difference": -0.062, "mean_absolute_difference_as_percent_of_the_mean_size": 7.5, "mean_absolute_difference_in_changes_between_members_as_percent_of_their_mean_size": 9.9}}}, {"quantity": "heaped less flat, for the whole cluster (positive if flat is lower), in eV", "methods_and_checks": ["Slab DFT in our DFT code, on the lowest flat and heaped clusters that a search with learned potentials and DFT found. Each semilocal method relaxed those, and any hybrid's or VASP's values are single points. A positive binding is a gain. One that breaks or much stretches a bond of the slab counts as reacted, and is used only where no other was found, or where most clusters react. A cluster is heaped if an atom sits on top of others, or stands over 1.2 Å above one and clearly further from the slab, so an upright one counts. Any other is called flat, and can be tilted, puckered or even three-dimensional. Either may be a saddle. This method missed our own marks against measurements. In r²SCAN+rVV10, dimers' binding on metals had a median error of 47% (0.09 eV; always guessing the measured median gives 34%), too strong in 6 of 14, with the right sign in 10 of 11 changes over 0.1 eV. Lone atoms' binding, nearly all on metals, had a median error of 26% (0.53 eV; always guessing the measured median gives 15%), too strong in 21 of 26, with the right sign in 48 of 62 changes over 0.1 eV. Whether the flat cluster of six is the lower gave the observed wetting in 50 of 59 pairs, and wrongly said 'wets' in 9 and 'does not wet' in 0, while guessing that metals alone are wetted gets 50. No nitride, silica or passivated face was among these. The search can miss a form's lowest cluster, and the slab, its mesh or a sheet's cell can be too small. A search of twice the effort from another seed, on 25 random pairs whose surface mostly stays intact, ended over 0.1 eV lower for 8 of 129 structures and as much higher for 1 (by at most 1.2 eV, or 11% of that one's binding against free atoms). It found 6 forms that the first hadn't, and missed 3. With a denser mesh (and a metal one layer thicker) or a wider sheet, the binding per atom of 12 clusters of four against free atoms moved by at most 0.09 eV (2%). Heaped less flat moved by at most 0.11 eV (10% of its mean size), but for one case whose new search missed the lowest heap, by 2.0 eV."], "members": [{"member": "4 atoms", "note": "A reacted structure lies 0.5 eV lower in r²SCAN+rVV10. Its own record lists doubts.", "r²SCAN+rVV10": 1.01, "RPBE": 0.62}, {"member": "5 atoms", "note": "A reacted structure lies 0.4 eV lower in r²SCAN+rVV10. Its own record lists doubts.", "r²SCAN+rVV10": 0.8, "RPBE": 0.63}, {"member": "6 atoms", "note": "A reacted structure lies 0.8 eV lower in r²SCAN+rVV10. Its own record lists doubts.", "r²SCAN+rVV10": 0.77, "RPBE": 0.55}], "agreement": {"margin": 0.05, "RPBE against r²SCAN+rVV10": {"on_each_member's_sign": {"agree": 3, "disagree": 0}, "on_each_pair's_order": {"agree": 1, "disagree": 0, "too_close_to_tell": 2}, "mean_difference": -0.26, "mean_absolute_difference_as_percent_of_the_mean_size": 30.2, "mean_absolute_difference_in_changes_between_members_as_percent_of_their_mean_size": 91.7}}}]}